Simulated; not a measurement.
{"series": "Core-level shifts of the host's atoms around a guest on a site of Ti next to a vacancy of O in tetragonal SrTiO₃", "what_changes": "the guest and the charge, and with them at times the shape or the kind of site", "about": "These values are gathered from the members' own records, and the series may have further members that aren't given here. A pair of members is compared in the methods that have both. The methods disagree on it if two put it in opposite orders, each by more than any stated margin, and it's otherwise too close to tell if one is within that margin. Signs are counted likewise. A percentage is null where the mean size is within the margin. Agreement between methods doesn't show that they're right.", "quantities": [{"quantity": "the O 1s shift of any O that is bonded to H, or else of the defect's own O, or else of the one whose bonds it changes most, or if our count of bonds finds none, of the one within 5.5 Å that has the largest initial-state shift, against its own site in the perfect crystal (or, if it's on none, the mean of the sites), in eV", "methods_and_checks": ["Each is a ΔSCF shift in VASP, with a whole core hole, on r²SCAN's structure in a cell of 130 sites, and is positive for a higher binding energy. A small v is a vacancy. This method missed its lab check: r²SCAN's shifts of hosts' atoms were a mean 56% off those measured for the same bonds at surfaces, at interfaces and in films, mostly too large at charged defects and too small at neutral ones, and its shifts of guests were 89% off. That of Si–H in silicon had the wrong sign, and no metal's line was checked."], "members": [{"member": "Al_Ti–v_O(+1)", "note": "The O is on or near a site of its own, 1.8 Å from the nearest part of the defect, and has 1 Al at 1.78 Å, 1 Ti at 1.93 Å and 4 Sr at 2.75 to 2.80 Å. The empty site of O is of kind 2 of 2, which has 2 Ti at 1.96 Å and 4 Sr at 2.76 Å in the perfect crystal.", "r²SCAN": 0.4, "HSE06": 0.36, "PBEsol": 0.38}, {"member": "Mg_Ti–v_O(0)", "note": "The O is on or near a site of its own, 2.0 Å from the nearest part of the defect, and has 1 Ti at 1.86 Å, 1 Mg at 1.99 Å and 4 Sr at 2.67 to 2.89 Å. The empty site of O is of kind 2 of 2, which has 2 Ti at 1.96 Å and 4 Sr at 2.76 Å in the perfect crystal. Another O's initial-state shift in r²SCAN is the other way, +0.73 eV against this one's -0.23.", "r²SCAN": -0.1, "HSE06": -0.14, "PBEsol": -0.09}], "agreement": {"margin": 0.1, "all methods": {"on_each_member's_sign": {"agree": 1, "disagree": 0, "too_close_to_tell": 1}, "on_each_pair's_order": {"agree": 1, "disagree": 0}}, "HSE06 against r²SCAN": {"on_each_member's_sign": {"agree": 1, "disagree": 0, "too_close_to_tell": 1}, "on_each_pair's_order": {"agree": 1, "disagree": 0}, "mean_difference": -0.04, "mean_absolute_difference_as_percent_of_the_mean_size": 16.0, "mean_absolute_difference_in_changes_between_members_as_percent_of_their_mean_size": 0.0}, "PBEsol against r²SCAN": {"on_each_member's_sign": {"agree": 1, "disagree": 0, "too_close_to_tell": 1}, "on_each_pair's_order": {"agree": 1, "disagree": 0}, "mean_difference": -0.005, "mean_absolute_difference_as_percent_of_the_mean_size": 6.0, "mean_absolute_difference_in_changes_between_members_as_percent_of_their_mean_size": 6.0}}}, {"quantity": "the Ti 2p shift of the defect's own Ti, or else of the one whose bonds it changes most, or if our count of bonds finds none, of the one within 5.5 Å that has the largest initial-state shift, against its own site in the perfect crystal (or, if it's on none, the mean of the sites), in eV", "methods_and_checks": ["Each is a ΔSCF shift in VASP, with a whole core hole, on r²SCAN's structure in a cell of 130 sites, and is positive for a higher binding energy. A small v is a vacancy. This method missed its lab check: r²SCAN's shifts of hosts' atoms were a mean 56% off those measured for the same bonds at surfaces, at interfaces and in films, mostly too large at charged defects and too small at neutral ones, and its shifts of guests were 89% off. That of Si–H in silicon had the wrong sign, and no metal's line was checked."], "members": [{"member": "Al_Ti–v_O(+1)", "note": "The Ti is on or near a site of its own, 2.1 Å from the nearest part of the defect, and has 5 O at 1.78 to 1.93 Å. The empty site of O is of kind 2 of 2, which has 2 Ti at 1.96 Å and 4 Sr at 2.76 Å in the perfect crystal.", "r²SCAN": -0.3, "HSE06": -0.38, "PBEsol": -0.28}, {"member": "Mg_Ti–v_O(0)", "note": "The Ti is on or near a site of its own, 2.1 Å from the nearest part of the defect, and has 5 O at 1.78 to 1.94 Å. The empty site of O is of kind 2 of 2, which has 2 Ti at 1.96 Å and 4 Sr at 2.76 Å in the perfect crystal.", "r²SCAN": -0.29, "HSE06": -0.37, "PBEsol": -0.26}], "agreement": {"margin": 0.1, "all methods": {"on_each_member's_sign": {"agree": 2, "disagree": 0}, "on_each_pair's_order": {"agree": 0, "disagree": 0, "too_close_to_tell": 1}}, "HSE06 against r²SCAN": {"on_each_member's_sign": {"agree": 2, "disagree": 0}, "on_each_pair's_order": {"agree": 0, "disagree": 0, "too_close_to_tell": 1}, "mean_difference": -0.08, "mean_absolute_difference_as_percent_of_the_mean_size": 27.1, "mean_absolute_difference_in_changes_between_members_as_percent_of_their_mean_size": null}, "PBEsol against r²SCAN": {"on_each_member's_sign": {"agree": 2, "disagree": 0}, "on_each_pair's_order": {"agree": 0, "disagree": 0, "too_close_to_tell": 1}, "mean_difference": 0.025, "mean_absolute_difference_as_percent_of_the_mean_size": 8.5, "mean_absolute_difference_in_changes_between_members_as_percent_of_their_mean_size": null}}}]}